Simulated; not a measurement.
{"series": "Thermal ALD on Ir(211) from Ir(hfac)(CO)2", "what_changes": "the co-reactant", "about": "These values are gathered from the members' own records, and the series may have further members that aren't given here. A pair of members is compared in the methods that have both. The methods disagree on it if two put it in opposite orders, each by more than any stated margin, and it's otherwise too close to tell if one is within that margin. Signs are counted likewise. A percentage is null where the mean size is within the margin. Agreement between methods doesn't show that they're right.", "quantities": [{"quantity": "the lowest temperature at which the film grows, limited or not, in K", "methods_and_checks": ["Our own mean-field simulations of thermal ALD on one face of the film, every 25 °C from 50 to 650 °C, with rate constants from plane-wave DFT: rev-vdW-DF2's structures and vibrations, and each functional's single points. Doses are 10 Pa of the precursor for 2 s and 100 Pa of each co-reactant for 10 s. optB88-vdW is close kin to rev-vdW-DF2, and RPBE has no dispersion, which can give a molecule a false barrier to landing. The model has only the film's own surface and buries free carbon only where a quantity says so, so it can miss the decomposition that ends a real window. It assumes that by-products never return, so that an uphill cycle can run, that a dose of Si or B limits itself, and that just one layer of a compound film can react in a cycle, and mixes freely. It also assumes that H and a co-reactant's own species don't crowd the precursor's, though in DFT's layers they do. Many windows rest on that, so a note gives rev-vdW-DF2's value with shared crowding where it differs. Each cycle has its own list of steps, whose choice can change a carbon-bearing precursor's growth hundreds of times, and decide whether there is any. A full layer can jam, since a step's products need their whole size in it, which can give a false lack of growth. Growth can be very sensitive to those sizes: making one residue 7% smaller cut one cycle's a hundredfold, and giving fragments that differ only in H their own sizes, in place of one, moved some onsets by over 200 K, in several functionals alike. Growth counts as the film's where it's near its composition, the precursor doesn't go on depositing with its residues, and no one foreign solid stays favoured, with over one atom a nm² of its foreign elements on the face, through all the doses (in unlimited growth, the precursor's) of the last cycle, or of most of the last ones where they swing. One usually is after some dose, so a real film may be impure. Growth doesn't count as self-limited where a longer dose of the precursor, or of a co-reactant with Al or Zn, was found to raise the deposit steeply, to several layers. All four functionals put every checked deposition from a halide, a carbonyl or RuO4 too far uphill, by about half of its enthalpy's mean size, so a lack of growth, or etching, may be false even where they agree. This model missed our pass mark against published processes (70% of each outcome right, and temperatures within 50 K, better than guessing their median and 75% in order). So did an earlier version, whose cases guided its changes. It ran at its own doses, on flat faces, and is fitted to no case, but wasn't built blind to any. Growth counted, self-limited or not, at any temperature that the paper tried, unless one foreign solid stayed favoured. The figures are rev-vdW-DF2's. Its new cases are too few for a pass. Of 6 processes that grew the metal, it grew it in 3, but all of those are just old cases with one more dose. In 6 that grew an oxide or a nitride, it grew no metal, but nothing else either. For 7 precursors, its temperatures of decomposition were a mean 219 K from the published ones (42% of the absolute temperature; +162 K with its sign), or 120 K (23%; +40 K) if their carbon can become graphite, against 85 K for guessing their median. Many of the published ones are only upper bounds, and one is disputed. On the old cases, which are no test of the changes, it grew the metal in 19 of the 24 that did (RPBE in 4, and rev-vdW-DF2 in 2 if every adsorbate crowds every other), and wrongly in 3 of the 11 that didn't. It was off by 78 K (16%; +58 K) in 18 lowest reported temperatures of growth, against 47 K for guessing, and by 267 K (50%; +255 K) in 8 of decomposition, or 126 K (24%; +37 K) with graphite, against 86 K. Temperatures outside 50 to 650 °C count as those ends, and without graphite 9 of the 15 precursors didn't decompose below 650 °C. Most of the processes that grew the metal burn the ligands of Ru, Rh or Ir, and none confirms the model's growth from a chloride, or of a silicide or an aluminide. The model also missed our pass mark on published processes for Co, Cu, Ni, Pt, W and four nitrides, with no silicide or aluminide among them. They were listed beforehand, but the model was then changed after runs on closely related cycles, and a few weren't calculated. In rev-vdW-DF2 it grew the metal in 13 of 15 that did (7 if every adsorbate crowds every other, and 4 in RPBE), though two of those were only a Cu precursor's own decomposition. The count stayed at 13 until more of nitrogen's steps were added, which made it 14, but that came after these results had been seen, so the gain is no test. It grew the metal in just 2 of 12 more that had been set aside as poorer tests. It grew a conducting nitride in 2 of 10 that did, and only from 450 °C. Of 28 that gave an oxide, another nitride or nothing, it wrongly grew the conductor in 11 (4 with that crowding), and nothing in 14. With O₂ or O₃ as the only co-reactant, all 12 processes of Co, Cu, Ni and W really gave oxides, but it gave the metal in 7. It was off by a mean 122 K (23% of the absolute temperature; +89 K with its sign) in 11 lowest reported temperatures of growth, most of all on the nitrides, against 79 K for guessing their median. In 11 temperatures of decomposition, many only bounds and none on Cu or Ni, it was off by 264 K (51%; +264 K), or 135 K (26%; +84 K) with graphite, against 66 K. Those figures count as 650 °C the 2 that didn't grow below that, and the 7 that didn't decompose (1 with graphite)."], "members": [{"member": "B2H6", "note": "None up to 923 K in rev-vdW-DF2, r²SCAN+rVV10, optB88-vdW and RPBE. In the model all sites are alike, and each fragment and top has the best place that was found, so on this face every site can act as the step's edge, and the terraces have no paths of their own. As the precursor lands, a ligand already lets go of much of its hold on the metal, so its binding includes that, and its first barriers aren't those of the whole molecule. Whether a search finds such a form is partly chance, and can make similar precursors' binding differ by over 2 eV. The precursor's carbon has no sink in the model's main runs, so any that stays shuts the face, and limits the growth by assumption. A lack of deposition by the precursor alone, or a window's upper end, is therefore no sign that it's stable. In the other limit, if its carbon can also become graphite with no barrier, which may be too easy, the precursor alone still stops up to 650 °C in rev-vdW-DF2. Other residues, or fragments that don't reach bare C, can still shut the face, so that is no sign of stability either. Near or below the simulated amounts of B*, DFT's layers rebuild the face or react, so their saturation is unsure, and a real face may go on reacting."}, {"member": "CH3OH", "note": "None up to 923 K in rev-vdW-DF2, r²SCAN+rVV10, optB88-vdW and RPBE. The cycles already deposit from 823 K in r²SCAN+rVV10 (solid C), and only the favouring of that solid keeps this from counting. How much of it would form wasn't calculated. In the model all sites are alike, and each fragment and top has the best place that was found, so on this face every site can act as the step's edge, and the terraces have no paths of their own. As the precursor lands, a ligand already lets go of much of its hold on the metal, so its binding includes that, and its first barriers aren't those of the whole molecule. Whether a search finds such a form is partly chance, and can make similar precursors' binding differ by over 2 eV. The precursor's carbon has no sink in the model's main runs, so any that stays shuts the face, and limits the growth by assumption. A lack of deposition by the precursor alone, or a window's upper end, is therefore no sign that it's stable. In the other limit, if its carbon can also become graphite with no barrier, which may be too easy, the precursor alone still stops up to 650 °C in rev-vdW-DF2. Other residues, or fragments that don't reach bare C, can still shut the face, so that is no sign of stability either."}, {"member": "H2", "note": "With shared crowding, 498 K. The cycles already deposit from 398 K in optB88-vdW (solid C) and 398 K in RPBE (solid C), and only the favouring of that solid keeps this from counting. How much of it would form wasn't calculated. At 275 °C rev-vdW-DF2 favours solid C after Ir(hfac)(CO)2, by 0.75 eV an atom. The model keeps such atoms on top, for another dose to remove, so a real film may be less pure, or that solid. In the model all sites are alike, and each fragment and top has the best place that was found, so on this face every site can act as the step's edge, and the terraces have no paths of their own. As the precursor lands, a ligand already lets go of much of its hold on the metal, so its binding includes that, and its first barriers aren't those of the whole molecule. Whether a search finds such a form is partly chance, and can make similar precursors' binding differ by over 2 eV. The precursor's carbon has no sink in the model's main runs, so any that stays shuts the face, and limits the growth by assumption. A lack of deposition by the precursor alone, or a window's upper end, is therefore no sign that it's stable. In the other limit, if its carbon can also become graphite with no barrier, which may be too easy, the precursor alone still stops up to 650 °C in rev-vdW-DF2. Other residues, or fragments that don't reach bare C, can still shut the face, so that is no sign of stability either. At 175 to 200 °C in rev-vdW-DF2; 150 °C in r²SCAN+rVV10; 175 to 225 °C in optB88-vdW; 125 °C in RPBE the cycles don't settle, but swing, and their mean is given. Such swings need the model's uniform layer, and may not be real.", "rev-vdW-DF2": 423.0, "r²SCAN+rVV10": 448.0, "optB88-vdW": 423.0, "RPBE": 423.0}, {"member": "H2O", "note": "With shared crowding, 598 K. The cycles already deposit from 423 K in rev-vdW-DF2 (solid C), 448 K in r²SCAN+rVV10 (solid C), 448 K in optB88-vdW (solid C) and 448 K in RPBE (solid C), and only the favouring of that solid keeps this from counting. How much of it would form wasn't calculated. At 325 °C rev-vdW-DF2 favours solid C after Ir(hfac)(CO)2, by 0.71 eV an atom. The model keeps such atoms on top, for another dose to remove, so a real film may be less pure, or that solid. In the model all sites are alike, and each fragment and top has the best place that was found, so on this face every site can act as the step's edge, and the terraces have no paths of their own. As the precursor lands, a ligand already lets go of much of its hold on the metal, so its binding includes that, and its first barriers aren't those of the whole molecule. Whether a search finds such a form is partly chance, and can make similar precursors' binding differ by over 2 eV. The precursor's carbon has no sink in the model's main runs, so any that stays shuts the face, and limits the growth by assumption. A lack of deposition by the precursor alone, or a window's upper end, is therefore no sign that it's stable. In the other limit, if its carbon can also become graphite with no barrier, which may be too easy, the precursor alone still stops up to 650 °C in rev-vdW-DF2. Other residues, or fragments that don't reach bare C, can still shut the face, so that is no sign of stability either.", "rev-vdW-DF2": 498.0, "r²SCAN+rVV10": 523.0, "optB88-vdW": 473.0, "RPBE": 548.0}, {"member": "HCOOH", "note": "With shared crowding, 623 K. The cycles already deposit from 473 K in rev-vdW-DF2 (solid C), 498 K in r²SCAN+rVV10 (solid C), 473 K in optB88-vdW (solid C) and 598 K in RPBE (solid C), and only the favouring of that solid keeps this from counting. How much of it would form wasn't calculated. At 400 °C rev-vdW-DF2 favours solid C after Ir(hfac)(CO)2, by 0.21 eV an atom. The model keeps such atoms on top, for another dose to remove, so a real film may be less pure, or that solid. In the model all sites are alike, and each fragment and top has the best place that was found, so on this face every site can act as the step's edge, and the terraces have no paths of their own. As the precursor lands, a ligand already lets go of much of its hold on the metal, so its binding includes that, and its first barriers aren't those of the whole molecule. Whether a search finds such a form is partly chance, and can make similar precursors' binding differ by over 2 eV. The precursor's carbon has no sink in the model's main runs, so any that stays shuts the face, and limits the growth by assumption. A lack of deposition by the precursor alone, or a window's upper end, is therefore no sign that it's stable. In the other limit, if its carbon can also become graphite with no barrier, which may be too easy, the precursor alone still stops up to 650 °C in rev-vdW-DF2. Other residues, or fragments that don't reach bare C, can still shut the face, so that is no sign of stability either. At 325 °C in rev-vdW-DF2; 325 °C in RPBE the cycles don't settle, but swing, and their mean is given. Such swings need the model's uniform layer, and may not be real.", "rev-vdW-DF2": 648.0, "r²SCAN+rVV10": 673.0, "optB88-vdW": 648.0, "RPBE": 623.0}, {"member": "N2H4", "note": "With shared crowding, 648 K. The cycles already deposit from 448 K in rev-vdW-DF2 (solid C), 473 K in r²SCAN+rVV10 (solid C), 423 K in optB88-vdW (solid C) and 423 K in RPBE (solid C), and only the favouring of that solid keeps this from counting. How much of it would form wasn't calculated. At 375 °C rev-vdW-DF2 favours solid C after Ir(hfac)(CO)2, by 0.81 eV an atom. The model keeps such atoms on top, for another dose to remove, so a real film may be less pure, or that solid. In the model all sites are alike, and each fragment and top has the best place that was found, so on this face every site can act as the step's edge, and the terraces have no paths of their own. As the precursor lands, a ligand already lets go of much of its hold on the metal, so its binding includes that, and its first barriers aren't those of the whole molecule. Whether a search finds such a form is partly chance, and can make similar precursors' binding differ by over 2 eV. The precursor's carbon has no sink in the model's main runs, so any that stays shuts the face, and limits the growth by assumption. A lack of deposition by the precursor alone, or a window's upper end, is therefore no sign that it's stable. In the other limit, if its carbon can also become graphite with no barrier, which may be too easy, the precursor alone still stops up to 650 °C in rev-vdW-DF2. Other residues, or fragments that don't reach bare C, can still shut the face, so that is no sign of stability either.", "rev-vdW-DF2": 598.0, "r²SCAN+rVV10": 648.0, "optB88-vdW": 598.0, "RPBE": 498.0}, {"member": "NH3", "note": "With shared crowding, 573 K. The cycles already deposit from 498 K in rev-vdW-DF2 (solid C), 498 K in r²SCAN+rVV10 (solid C), 448 K in optB88-vdW (solid C) and 448 K in RPBE (solid C), and only the favouring of that solid keeps this from counting. How much of it would form wasn't calculated. At 350 °C rev-vdW-DF2 favours solid C after Ir(hfac)(CO)2, by 1.01 eV an atom. The model keeps such atoms on top, for another dose to remove, so a real film may be less pure, or that solid. In the model all sites are alike, and each fragment and top has the best place that was found, so on this face every site can act as the step's edge, and the terraces have no paths of their own. As the precursor lands, a ligand already lets go of much of its hold on the metal, so its binding includes that, and its first barriers aren't those of the whole molecule. Whether a search finds such a form is partly chance, and can make similar precursors' binding differ by over 2 eV. The precursor's carbon has no sink in the model's main runs, so any that stays shuts the face, and limits the growth by assumption. A lack of deposition by the precursor alone, or a window's upper end, is therefore no sign that it's stable. In the other limit, if its carbon can also become graphite with no barrier, which may be too easy, the precursor alone still stops up to 650 °C in rev-vdW-DF2. Other residues, or fragments that don't reach bare C, can still shut the face, so that is no sign of stability either.", "rev-vdW-DF2": 548.0, "r²SCAN+rVV10": 573.0, "optB88-vdW": 548.0, "RPBE": 498.0}, {"member": "O2", "note": "None up to 923 K in RPBE. With shared crowding, none. At 375 °C rev-vdW-DF2 favours solid C after Ir(hfac)(CO)2, by 0.20 eV an atom; and IrO2 after O2, by 0.36 eV an atom. The model keeps such atoms on top, for another dose to remove, so a real film may be less pure, or that solid. In the model all sites are alike, and each fragment and top has the best place that was found, so on this face every site can act as the step's edge, and the terraces have no paths of their own. As the precursor lands, a ligand already lets go of much of its hold on the metal, so its binding includes that, and its first barriers aren't those of the whole molecule. Whether a search finds such a form is partly chance, and can make similar precursors' binding differ by over 2 eV. The precursor's carbon has no sink in the model's main runs, so any that stays shuts the face, and limits the growth by assumption. A lack of deposition by the precursor alone, or a window's upper end, is therefore no sign that it's stable. In the other limit, if its carbon can also become graphite with no barrier, which may be too easy, the precursor alone still stops up to 650 °C in rev-vdW-DF2. Other residues, or fragments that don't reach bare C, can still shut the face, so that is no sign of stability either. IrO2 or IrO3 leaves as fast as its vapour pressure in the model allows at 325 to 650 °C in rev-vdW-DF2; 500 to 650 °C in r²SCAN+rVV10; 325 to 650 °C in optB88-vdW. That rate is an upper bound, and the pressure can be several powers of ten off, so any etching, onset or end of growth there is unsure. At 350 °C in optB88-vdW the cycles don't settle, but swing, and their mean is given. Such swings need the model's uniform layer, and may not be real. Up to 400 °C the film is etched as IrO3 in only some functionals (100 to 400 °C in RPBE), so that may be their error. At 100 °C that gas's vapour pressure is about 1e-16 Pa in rev-vdW-DF2, 1e-25 Pa in r²SCAN+rVV10, 1e-17 Pa in optB88-vdW and 1e3 Pa in RPBE. In rev-vdW-DF2 at 125 to 475 °C the cycles leave over 1.5 units of adsorbed oxide on each nm². It's crowded by its footprint, a rough rule on which the growth can depend strongly.", "rev-vdW-DF2": 623.0, "r²SCAN+rVV10": 673.0, "optB88-vdW": 598.0}, {"member": "O2 and then H2", "note": "None up to 923 K in RPBE. With shared crowding, 548 K. At 250 °C rev-vdW-DF2 favours solid C after Ir(hfac)(CO)2, by 0.84 eV an atom; and IrO2 after O2, by 0.47 eV an atom. The model keeps such atoms on top, for another dose to remove, so a real film may be less pure, or that solid. In the model all sites are alike, and each fragment and top has the best place that was found, so on this face every site can act as the step's edge, and the terraces have no paths of their own. As the precursor lands, a ligand already lets go of much of its hold on the metal, so its binding includes that, and its first barriers aren't those of the whole molecule. Whether a search finds such a form is partly chance, and can make similar precursors' binding differ by over 2 eV. The precursor's carbon has no sink in the model's main runs, so any that stays shuts the face, and limits the growth by assumption. A lack of deposition by the precursor alone, or a window's upper end, is therefore no sign that it's stable. In the other limit, if its carbon can also become graphite with no barrier, which may be too easy, the precursor alone still stops up to 650 °C in rev-vdW-DF2. Other residues, or fragments that don't reach bare C, can still shut the face, so that is no sign of stability either. IrO2 or IrO3 leaves as fast as its vapour pressure in the model allows at 325 to 650 °C in rev-vdW-DF2; 500 to 650 °C in r²SCAN+rVV10; 325 to 650 °C in optB88-vdW. That rate is an upper bound, and the pressure can be several powers of ten off, so any etching, onset or end of growth there is unsure. At 200 °C in rev-vdW-DF2; 200 °C in optB88-vdW; 125 °C in RPBE the cycles don't settle, but swing, and their mean is given. Such swings need the model's uniform layer, and may not be real. Up to 400 °C the film is etched as IrO3 in only some functionals (400 °C in rev-vdW-DF2; 100 to 125 and 175 to 400 °C in RPBE), so that may be their error. At 100 °C that gas's vapour pressure is about 1e-16 Pa in rev-vdW-DF2, 1e-25 Pa in r²SCAN+rVV10, 1e-17 Pa in optB88-vdW and 1e3 Pa in RPBE.", "rev-vdW-DF2": 398.0, "r²SCAN+rVV10": 398.0, "optB88-vdW": 398.0}, {"member": "O3", "note": "None up to 923 K in RPBE. With shared crowding, 673 K. At 375 °C rev-vdW-DF2 favours solid C after Ir(hfac)(CO)2, by 0.21 eV an atom; and IrO2 after O3, by 0.92 eV an atom. The model keeps such atoms on top, for another dose to remove, so a real film may be less pure, or that solid. In the model all sites are alike, and each fragment and top has the best place that was found, so on this face every site can act as the step's edge, and the terraces have no paths of their own. As the precursor lands, a ligand already lets go of much of its hold on the metal, so its binding includes that, and its first barriers aren't those of the whole molecule. Whether a search finds such a form is partly chance, and can make similar precursors' binding differ by over 2 eV. The precursor's carbon has no sink in the model's main runs, so any that stays shuts the face, and limits the growth by assumption. A lack of deposition by the precursor alone, or a window's upper end, is therefore no sign that it's stable. In the other limit, if its carbon can also become graphite with no barrier, which may be too easy, the precursor alone still stops up to 650 °C in rev-vdW-DF2. Other residues, or fragments that don't reach bare C, can still shut the face, so that is no sign of stability either. IrO2 or IrO3 leaves as fast as its vapour pressure in the model allows at 325 and 400 to 650 °C in rev-vdW-DF2; 500 to 650 °C in r²SCAN+rVV10; 325 to 650 °C in optB88-vdW; 75 °C in RPBE. That rate is an upper bound, and the pressure can be several powers of ten off, so any etching, onset or end of growth there is unsure. At 225 °C in optB88-vdW the cycles don't settle, but swing, and their mean is given. Such swings need the model's uniform layer, and may not be real. Up to 400 °C the film is etched as IrO3 in only some functionals (50 to 400 °C in RPBE), so that may be their error. At 50 °C that gas's vapour pressure is about 1e-21 Pa in rev-vdW-DF2, 1e-30 Pa in r²SCAN+rVV10, 1e-22 Pa in optB88-vdW and 1e2 Pa in RPBE. In rev-vdW-DF2 at 50 to 100 and 150 to 475 °C the cycles leave over 1.5 units of adsorbed oxide on each nm². It's crowded by its footprint, a rough rule on which the growth can depend strongly. Near or below the simulated amounts of O*, DFT's layers rebuild the face or react, so their saturation is unsure, and a real face may go on reacting.", "rev-vdW-DF2": 623.0, "r²SCAN+rVV10": 673.0, "optB88-vdW": 598.0}, {"member": "O3 and then H2", "note": "None up to 923 K in RPBE. With shared crowding, 548 K. At 250 °C rev-vdW-DF2 favours solid C after Ir(hfac)(CO)2, by 0.84 eV an atom; and IrO2 after O3, by 1.14 eV an atom. The model keeps such atoms on top, for another dose to remove, so a real film may be less pure, or that solid. In the model all sites are alike, and each fragment and top has the best place that was found, so on this face every site can act as the step's edge, and the terraces have no paths of their own. As the precursor lands, a ligand already lets go of much of its hold on the metal, so its binding includes that, and its first barriers aren't those of the whole molecule. Whether a search finds such a form is partly chance, and can make similar precursors' binding differ by over 2 eV. The precursor's carbon has no sink in the model's main runs, so any that stays shuts the face, and limits the growth by assumption. A lack of deposition by the precursor alone, or a window's upper end, is therefore no sign that it's stable. In the other limit, if its carbon can also become graphite with no barrier, which may be too easy, the precursor alone still stops up to 650 °C in rev-vdW-DF2. Other residues, or fragments that don't reach bare C, can still shut the face, so that is no sign of stability either. IrO2 or IrO3 leaves as fast as its vapour pressure in the model allows at 325 and 400 to 650 °C in rev-vdW-DF2; 500 to 650 °C in r²SCAN+rVV10; 325 to 650 °C in optB88-vdW; 75 °C in RPBE. That rate is an upper bound, and the pressure can be several powers of ten off, so any etching, onset or end of growth there is unsure. At 200 °C in rev-vdW-DF2; 200 °C in optB88-vdW the cycles don't settle, but swing, and their mean is given. Such swings need the model's uniform layer, and may not be real. Up to 400 °C the film is etched as IrO3 in only some functionals (400 °C in rev-vdW-DF2; 50 to 400 °C in RPBE), so that may be their error. At 50 °C that gas's vapour pressure is about 1e-21 Pa in rev-vdW-DF2, 1e-30 Pa in r²SCAN+rVV10, 1e-22 Pa in optB88-vdW and 1e2 Pa in RPBE.", "rev-vdW-DF2": 398.0, "r²SCAN+rVV10": 398.0, "optB88-vdW": 398.0}, {"member": "Si2H6", "note": "None up to 923 K in rev-vdW-DF2, r²SCAN+rVV10, optB88-vdW and RPBE. In the model all sites are alike, and each fragment and top has the best place that was found, so on this face every site can act as the step's edge, and the terraces have no paths of their own. As the precursor lands, a ligand already lets go of much of its hold on the metal, so its binding includes that, and its first barriers aren't those of the whole molecule. Whether a search finds such a form is partly chance, and can make similar precursors' binding differ by over 2 eV. The precursor's carbon has no sink in the model's main runs, so any that stays shuts the face, and limits the growth by assumption. A lack of deposition by the precursor alone, or a window's upper end, is therefore no sign that it's stable. In the other limit, if its carbon can also become graphite with no barrier, which may be too easy, the precursor alone still stops up to 650 °C in rev-vdW-DF2. Other residues, or fragments that don't reach bare C, can still shut the face, so that is no sign of stability either."}, {"member": "SiH4", "note": "None up to 923 K in rev-vdW-DF2, r²SCAN+rVV10, optB88-vdW and RPBE. In the model all sites are alike, and each fragment and top has the best place that was found, so on this face every site can act as the step's edge, and the terraces have no paths of their own. As the precursor lands, a ligand already lets go of much of its hold on the metal, so its binding includes that, and its first barriers aren't those of the whole molecule. Whether a search finds such a form is partly chance, and can make similar precursors' binding differ by over 2 eV. The precursor's carbon has no sink in the model's main runs, so any that stays shuts the face, and limits the growth by assumption. A lack of deposition by the precursor alone, or a window's upper end, is therefore no sign that it's stable. In the other limit, if its carbon can also become graphite with no barrier, which may be too easy, the precursor alone still stops up to 650 °C in rev-vdW-DF2. Other residues, or fragments that don't reach bare C, can still shut the face, so that is no sign of stability either."}], "agreement": {"margin": 25.0, "all methods but RPBE": {"on_each_member's_sign": {"agree": 9, "disagree": 0}, "on_each_pair's_order": {"agree": 27, "disagree": 0, "too_close_to_tell": 9}}, "all methods": {"on_each_member's_sign": {"agree": 9, "disagree": 0}, "on_each_pair's_order": {"agree": 24, "disagree": 2, "too_close_to_tell": 10}}, "r²SCAN+rVV10 against rev-vdW-DF2": {"on_each_member's_sign": {"agree": 9, "disagree": 0}, "on_each_pair's_order": {"agree": 27, "disagree": 0, "too_close_to_tell": 9}, "mean_difference": 27.8, "mean_absolute_difference_as_percent_of_the_mean_size": 5.3, "mean_absolute_difference_in_changes_between_members_as_percent_of_their_mean_size": 18.4}, "optB88-vdW against rev-vdW-DF2": {"on_each_member's_sign": {"agree": 9, "disagree": 0}, "on_each_pair's_order": {"agree": 28, "disagree": 0, "too_close_to_tell": 8}, "mean_difference": -8.33, "mean_absolute_difference_as_percent_of_the_mean_size": 1.6, "mean_absolute_difference_in_changes_between_members_as_percent_of_their_mean_size": 10.3}, "RPBE against rev-vdW-DF2": {"on_each_member's_sign": {"agree": 5, "disagree": 0}, "on_each_pair's_order": {"agree": 7, "disagree": 2, "too_close_to_tell": 1}, "mean_difference": -25.0, "mean_absolute_difference_as_percent_of_the_mean_size": 8.3, "mean_absolute_difference_in_changes_between_members_as_percent_of_their_mean_size": 63.6}}}, {"quantity": "the width of the film's window of self-limited growth up to 400 °C, in K (25 for each temperature in it)", "methods_and_checks": ["Our own mean-field simulations of thermal ALD on one face of the film, every 25 °C from 50 to 650 °C, with rate constants from plane-wave DFT: rev-vdW-DF2's structures and vibrations, and each functional's single points. Doses are 10 Pa of the precursor for 2 s and 100 Pa of each co-reactant for 10 s. optB88-vdW is close kin to rev-vdW-DF2, and RPBE has no dispersion, which can give a molecule a false barrier to landing. The model has only the film's own surface and buries free carbon only where a quantity says so, so it can miss the decomposition that ends a real window. It assumes that by-products never return, so that an uphill cycle can run, that a dose of Si or B limits itself, and that just one layer of a compound film can react in a cycle, and mixes freely. It also assumes that H and a co-reactant's own species don't crowd the precursor's, though in DFT's layers they do. Many windows rest on that, so a note gives rev-vdW-DF2's value with shared crowding where it differs. Each cycle has its own list of steps, whose choice can change a carbon-bearing precursor's growth hundreds of times, and decide whether there is any. A full layer can jam, since a step's products need their whole size in it, which can give a false lack of growth. Growth can be very sensitive to those sizes: making one residue 7% smaller cut one cycle's a hundredfold, and giving fragments that differ only in H their own sizes, in place of one, moved some onsets by over 200 K, in several functionals alike. Growth counts as the film's where it's near its composition, the precursor doesn't go on depositing with its residues, and no one foreign solid stays favoured, with over one atom a nm² of its foreign elements on the face, through all the doses (in unlimited growth, the precursor's) of the last cycle, or of most of the last ones where they swing. One usually is after some dose, so a real film may be impure. Growth doesn't count as self-limited where a longer dose of the precursor, or of a co-reactant with Al or Zn, was found to raise the deposit steeply, to several layers. All four functionals put every checked deposition from a halide, a carbonyl or RuO4 too far uphill, by about half of its enthalpy's mean size, so a lack of growth, or etching, may be false even where they agree. This model missed our pass mark against published processes (70% of each outcome right, and temperatures within 50 K, better than guessing their median and 75% in order). So did an earlier version, whose cases guided its changes. It ran at its own doses, on flat faces, and is fitted to no case, but wasn't built blind to any. Growth counted, self-limited or not, at any temperature that the paper tried, unless one foreign solid stayed favoured. The figures are rev-vdW-DF2's. Its new cases are too few for a pass. Of 6 processes that grew the metal, it grew it in 3, but all of those are just old cases with one more dose. In 6 that grew an oxide or a nitride, it grew no metal, but nothing else either. For 7 precursors, its temperatures of decomposition were a mean 219 K from the published ones (42% of the absolute temperature; +162 K with its sign), or 120 K (23%; +40 K) if their carbon can become graphite, against 85 K for guessing their median. Many of the published ones are only upper bounds, and one is disputed. On the old cases, which are no test of the changes, it grew the metal in 19 of the 24 that did (RPBE in 4, and rev-vdW-DF2 in 2 if every adsorbate crowds every other), and wrongly in 3 of the 11 that didn't. It was off by 78 K (16%; +58 K) in 18 lowest reported temperatures of growth, against 47 K for guessing, and by 267 K (50%; +255 K) in 8 of decomposition, or 126 K (24%; +37 K) with graphite, against 86 K. Temperatures outside 50 to 650 °C count as those ends, and without graphite 9 of the 15 precursors didn't decompose below 650 °C. Most of the processes that grew the metal burn the ligands of Ru, Rh or Ir, and none confirms the model's growth from a chloride, or of a silicide or an aluminide. The model also missed our pass mark on published processes for Co, Cu, Ni, Pt, W and four nitrides, with no silicide or aluminide among them. They were listed beforehand, but the model was then changed after runs on closely related cycles, and a few weren't calculated. In rev-vdW-DF2 it grew the metal in 13 of 15 that did (7 if every adsorbate crowds every other, and 4 in RPBE), though two of those were only a Cu precursor's own decomposition. The count stayed at 13 until more of nitrogen's steps were added, which made it 14, but that came after these results had been seen, so the gain is no test. It grew the metal in just 2 of 12 more that had been set aside as poorer tests. It grew a conducting nitride in 2 of 10 that did, and only from 450 °C. Of 28 that gave an oxide, another nitride or nothing, it wrongly grew the conductor in 11 (4 with that crowding), and nothing in 14. With O₂ or O₃ as the only co-reactant, all 12 processes of Co, Cu, Ni and W really gave oxides, but it gave the metal in 7. It was off by a mean 122 K (23% of the absolute temperature; +89 K with its sign) in 11 lowest reported temperatures of growth, most of all on the nitrides, against 79 K for guessing their median. In 11 temperatures of decomposition, many only bounds and none on Cu or Ni, it was off by 264 K (51%; +264 K), or 135 K (26%; +84 K) with graphite, against 66 K. Those figures count as 650 °C the 2 that didn't grow below that, and the 7 that didn't decompose (1 with graphite)."], "members": [{"member": "B2H6", "note": "In the model all sites are alike, and each fragment and top has the best place that was found, so on this face every site can act as the step's edge, and the terraces have no paths of their own. As the precursor lands, a ligand already lets go of much of its hold on the metal, so its binding includes that, and its first barriers aren't those of the whole molecule. Whether a search finds such a form is partly chance, and can make similar precursors' binding differ by over 2 eV. The precursor's carbon has no sink in the model's main runs, so any that stays shuts the face, and limits the growth by assumption. A lack of deposition by the precursor alone, or a window's upper end, is therefore no sign that it's stable. In the other limit, if its carbon can also become graphite with no barrier, which may be too easy, the precursor alone still stops up to 650 °C in rev-vdW-DF2. Other residues, or fragments that don't reach bare C, can still shut the face, so that is no sign of stability either. Near or below the simulated amounts of B*, DFT's layers rebuild the face or react, so their saturation is unsure, and a real face may go on reacting.", "rev-vdW-DF2": 0.0, "r²SCAN+rVV10": 0.0, "optB88-vdW": 0.0, "RPBE": 0.0}, {"member": "CH3OH", "note": "In the model all sites are alike, and each fragment and top has the best place that was found, so on this face every site can act as the step's edge, and the terraces have no paths of their own. As the precursor lands, a ligand already lets go of much of its hold on the metal, so its binding includes that, and its first barriers aren't those of the whole molecule. Whether a search finds such a form is partly chance, and can make similar precursors' binding differ by over 2 eV. The precursor's carbon has no sink in the model's main runs, so any that stays shuts the face, and limits the growth by assumption. A lack of deposition by the precursor alone, or a window's upper end, is therefore no sign that it's stable. In the other limit, if its carbon can also become graphite with no barrier, which may be too easy, the precursor alone still stops up to 650 °C in rev-vdW-DF2. Other residues, or fragments that don't reach bare C, can still shut the face, so that is no sign of stability either.", "rev-vdW-DF2": 0.0, "r²SCAN+rVV10": 0.0, "optB88-vdW": 0.0, "RPBE": 0.0}, {"member": "H2", "note": "With shared crowding, 175 K. At 275 °C rev-vdW-DF2 favours solid C after Ir(hfac)(CO)2, by 0.75 eV an atom. The model keeps such atoms on top, for another dose to remove, so a real film may be less pure, or that solid. In the model all sites are alike, and each fragment and top has the best place that was found, so on this face every site can act as the step's edge, and the terraces have no paths of their own. As the precursor lands, a ligand already lets go of much of its hold on the metal, so its binding includes that, and its first barriers aren't those of the whole molecule. Whether a search finds such a form is partly chance, and can make similar precursors' binding differ by over 2 eV. The precursor's carbon has no sink in the model's main runs, so any that stays shuts the face, and limits the growth by assumption. A lack of deposition by the precursor alone, or a window's upper end, is therefore no sign that it's stable. In the other limit, if its carbon can also become graphite with no barrier, which may be too easy, the precursor alone still stops up to 650 °C in rev-vdW-DF2. Other residues, or fragments that don't reach bare C, can still shut the face, so that is no sign of stability either. At 175 to 200 °C in rev-vdW-DF2; 150 °C in r²SCAN+rVV10; 175 to 225 °C in optB88-vdW; 125 °C in RPBE the cycles don't settle, but swing, and their mean is given. Such swings need the model's uniform layer, and may not be real.", "rev-vdW-DF2": 275.0, "r²SCAN+rVV10": 250.0, "optB88-vdW": 250.0, "RPBE": 275.0}, {"member": "H2O", "note": "With shared crowding, 100 K. At 325 °C rev-vdW-DF2 favours solid C after Ir(hfac)(CO)2, by 0.71 eV an atom. The model keeps such atoms on top, for another dose to remove, so a real film may be less pure, or that solid. In the model all sites are alike, and each fragment and top has the best place that was found, so on this face every site can act as the step's edge, and the terraces have no paths of their own. As the precursor lands, a ligand already lets go of much of its hold on the metal, so its binding includes that, and its first barriers aren't those of the whole molecule. Whether a search finds such a form is partly chance, and can make similar precursors' binding differ by over 2 eV. The precursor's carbon has no sink in the model's main runs, so any that stays shuts the face, and limits the growth by assumption. A lack of deposition by the precursor alone, or a window's upper end, is therefore no sign that it's stable. In the other limit, if its carbon can also become graphite with no barrier, which may be too easy, the precursor alone still stops up to 650 °C in rev-vdW-DF2. Other residues, or fragments that don't reach bare C, can still shut the face, so that is no sign of stability either.", "rev-vdW-DF2": 200.0, "r²SCAN+rVV10": 175.0, "optB88-vdW": 225.0, "RPBE": 150.0}, {"member": "HCOOH", "note": "With shared crowding, 25 K. At 400 °C rev-vdW-DF2 favours solid C after Ir(hfac)(CO)2, by 0.21 eV an atom. The model keeps such atoms on top, for another dose to remove, so a real film may be less pure, or that solid. In the model all sites are alike, and each fragment and top has the best place that was found, so on this face every site can act as the step's edge, and the terraces have no paths of their own. As the precursor lands, a ligand already lets go of much of its hold on the metal, so its binding includes that, and its first barriers aren't those of the whole molecule. Whether a search finds such a form is partly chance, and can make similar precursors' binding differ by over 2 eV. The precursor's carbon has no sink in the model's main runs, so any that stays shuts the face, and limits the growth by assumption. A lack of deposition by the precursor alone, or a window's upper end, is therefore no sign that it's stable. In the other limit, if its carbon can also become graphite with no barrier, which may be too easy, the precursor alone still stops up to 650 °C in rev-vdW-DF2. Other residues, or fragments that don't reach bare C, can still shut the face, so that is no sign of stability either. At 325 °C in rev-vdW-DF2; 325 °C in RPBE the cycles don't settle, but swing, and their mean is given. Such swings need the model's uniform layer, and may not be real.", "rev-vdW-DF2": 50.0, "r²SCAN+rVV10": 25.0, "optB88-vdW": 50.0, "RPBE": 50.0}, {"member": "N2H4", "note": "With shared crowding, 50 K. At 375 °C rev-vdW-DF2 favours solid C after Ir(hfac)(CO)2, by 0.81 eV an atom. The model keeps such atoms on top, for another dose to remove, so a real film may be less pure, or that solid. In the model all sites are alike, and each fragment and top has the best place that was found, so on this face every site can act as the step's edge, and the terraces have no paths of their own. As the precursor lands, a ligand already lets go of much of its hold on the metal, so its binding includes that, and its first barriers aren't those of the whole molecule. Whether a search finds such a form is partly chance, and can make similar precursors' binding differ by over 2 eV. The precursor's carbon has no sink in the model's main runs, so any that stays shuts the face, and limits the growth by assumption. A lack of deposition by the precursor alone, or a window's upper end, is therefore no sign that it's stable. In the other limit, if its carbon can also become graphite with no barrier, which may be too easy, the precursor alone still stops up to 650 °C in rev-vdW-DF2. Other residues, or fragments that don't reach bare C, can still shut the face, so that is no sign of stability either.", "rev-vdW-DF2": 100.0, "r²SCAN+rVV10": 50.0, "optB88-vdW": 100.0, "RPBE": 200.0}, {"member": "NH3", "note": "With shared crowding, 125 K. At 350 °C rev-vdW-DF2 favours solid C after Ir(hfac)(CO)2, by 1.01 eV an atom. The model keeps such atoms on top, for another dose to remove, so a real film may be less pure, or that solid. In the model all sites are alike, and each fragment and top has the best place that was found, so on this face every site can act as the step's edge, and the terraces have no paths of their own. As the precursor lands, a ligand already lets go of much of its hold on the metal, so its binding includes that, and its first barriers aren't those of the whole molecule. Whether a search finds such a form is partly chance, and can make similar precursors' binding differ by over 2 eV. The precursor's carbon has no sink in the model's main runs, so any that stays shuts the face, and limits the growth by assumption. A lack of deposition by the precursor alone, or a window's upper end, is therefore no sign that it's stable. In the other limit, if its carbon can also become graphite with no barrier, which may be too easy, the precursor alone still stops up to 650 °C in rev-vdW-DF2. Other residues, or fragments that don't reach bare C, can still shut the face, so that is no sign of stability either.", "rev-vdW-DF2": 150.0, "r²SCAN+rVV10": 125.0, "optB88-vdW": 150.0, "RPBE": 200.0}, {"member": "O2", "note": "With shared crowding, 0 K. At 375 °C rev-vdW-DF2 favours solid C after Ir(hfac)(CO)2, by 0.20 eV an atom; and IrO2 after O2, by 0.36 eV an atom. The model keeps such atoms on top, for another dose to remove, so a real film may be less pure, or that solid. In the model all sites are alike, and each fragment and top has the best place that was found, so on this face every site can act as the step's edge, and the terraces have no paths of their own. As the precursor lands, a ligand already lets go of much of its hold on the metal, so its binding includes that, and its first barriers aren't those of the whole molecule. Whether a search finds such a form is partly chance, and can make similar precursors' binding differ by over 2 eV. The precursor's carbon has no sink in the model's main runs, so any that stays shuts the face, and limits the growth by assumption. A lack of deposition by the precursor alone, or a window's upper end, is therefore no sign that it's stable. In the other limit, if its carbon can also become graphite with no barrier, which may be too easy, the precursor alone still stops up to 650 °C in rev-vdW-DF2. Other residues, or fragments that don't reach bare C, can still shut the face, so that is no sign of stability either. IrO2 or IrO3 leaves as fast as its vapour pressure in the model allows at 325 to 650 °C in rev-vdW-DF2; 500 to 650 °C in r²SCAN+rVV10; 325 to 650 °C in optB88-vdW. That rate is an upper bound, and the pressure can be several powers of ten off, so any etching, onset or end of growth there is unsure. At 350 °C in optB88-vdW the cycles don't settle, but swing, and their mean is given. Such swings need the model's uniform layer, and may not be real. Up to 400 °C the film is etched as IrO3 in only some functionals (100 to 400 °C in RPBE), so that may be their error. At 100 °C that gas's vapour pressure is about 1e-16 Pa in rev-vdW-DF2, 1e-25 Pa in r²SCAN+rVV10, 1e-17 Pa in optB88-vdW and 1e3 Pa in RPBE. In rev-vdW-DF2 at 125 to 475 °C the cycles leave over 1.5 units of adsorbed oxide on each nm². It's crowded by its footprint, a rough rule on which the growth can depend strongly.", "rev-vdW-DF2": 75.0, "r²SCAN+rVV10": 25.0, "optB88-vdW": 100.0, "RPBE": 0.0}, {"member": "O2 and then H2", "note": "With shared crowding, 125 K. At 250 °C rev-vdW-DF2 favours solid C after Ir(hfac)(CO)2, by 0.84 eV an atom; and IrO2 after O2, by 0.47 eV an atom. The model keeps such atoms on top, for another dose to remove, so a real film may be less pure, or that solid. In the model all sites are alike, and each fragment and top has the best place that was found, so on this face every site can act as the step's edge, and the terraces have no paths of their own. As the precursor lands, a ligand already lets go of much of its hold on the metal, so its binding includes that, and its first barriers aren't those of the whole molecule. Whether a search finds such a form is partly chance, and can make similar precursors' binding differ by over 2 eV. The precursor's carbon has no sink in the model's main runs, so any that stays shuts the face, and limits the growth by assumption. A lack of deposition by the precursor alone, or a window's upper end, is therefore no sign that it's stable. In the other limit, if its carbon can also become graphite with no barrier, which may be too easy, the precursor alone still stops up to 650 °C in rev-vdW-DF2. Other residues, or fragments that don't reach bare C, can still shut the face, so that is no sign of stability either. IrO2 or IrO3 leaves as fast as its vapour pressure in the model allows at 325 to 650 °C in rev-vdW-DF2; 500 to 650 °C in r²SCAN+rVV10; 325 to 650 °C in optB88-vdW. That rate is an upper bound, and the pressure can be several powers of ten off, so any etching, onset or end of growth there is unsure. At 200 °C in rev-vdW-DF2; 200 °C in optB88-vdW; 125 °C in RPBE the cycles don't settle, but swing, and their mean is given. Such swings need the model's uniform layer, and may not be real. Up to 400 °C the film is etched as IrO3 in only some functionals (400 °C in rev-vdW-DF2; 100 to 125 and 175 to 400 °C in RPBE), so that may be their error. At 100 °C that gas's vapour pressure is about 1e-16 Pa in rev-vdW-DF2, 1e-25 Pa in r²SCAN+rVV10, 1e-17 Pa in optB88-vdW and 1e3 Pa in RPBE.", "rev-vdW-DF2": 275.0, "r²SCAN+rVV10": 300.0, "optB88-vdW": 300.0, "RPBE": 0.0}, {"member": "O3", "note": "With shared crowding, 25 K. At 375 °C rev-vdW-DF2 favours solid C after Ir(hfac)(CO)2, by 0.21 eV an atom; and IrO2 after O3, by 0.92 eV an atom. The model keeps such atoms on top, for another dose to remove, so a real film may be less pure, or that solid. In the model all sites are alike, and each fragment and top has the best place that was found, so on this face every site can act as the step's edge, and the terraces have no paths of their own. As the precursor lands, a ligand already lets go of much of its hold on the metal, so its binding includes that, and its first barriers aren't those of the whole molecule. Whether a search finds such a form is partly chance, and can make similar precursors' binding differ by over 2 eV. The precursor's carbon has no sink in the model's main runs, so any that stays shuts the face, and limits the growth by assumption. A lack of deposition by the precursor alone, or a window's upper end, is therefore no sign that it's stable. In the other limit, if its carbon can also become graphite with no barrier, which may be too easy, the precursor alone still stops up to 650 °C in rev-vdW-DF2. Other residues, or fragments that don't reach bare C, can still shut the face, so that is no sign of stability either. IrO2 or IrO3 leaves as fast as its vapour pressure in the model allows at 325 and 400 to 650 °C in rev-vdW-DF2; 500 to 650 °C in r²SCAN+rVV10; 325 to 650 °C in optB88-vdW; 75 °C in RPBE. That rate is an upper bound, and the pressure can be several powers of ten off, so any etching, onset or end of growth there is unsure. At 225 °C in optB88-vdW the cycles don't settle, but swing, and their mean is given. Such swings need the model's uniform layer, and may not be real. Up to 400 °C the film is etched as IrO3 in only some functionals (50 to 400 °C in RPBE), so that may be their error. At 50 °C that gas's vapour pressure is about 1e-21 Pa in rev-vdW-DF2, 1e-30 Pa in r²SCAN+rVV10, 1e-22 Pa in optB88-vdW and 1e2 Pa in RPBE. In rev-vdW-DF2 at 50 to 100 and 150 to 475 °C the cycles leave over 1.5 units of adsorbed oxide on each nm². It's crowded by its footprint, a rough rule on which the growth can depend strongly. Near or below the simulated amounts of O*, DFT's layers rebuild the face or react, so their saturation is unsure, and a real face may go on reacting.", "rev-vdW-DF2": 50.0, "r²SCAN+rVV10": 25.0, "optB88-vdW": 100.0, "RPBE": 0.0}, {"member": "O3 and then H2", "note": "With shared crowding, 150 K. At 250 °C rev-vdW-DF2 favours solid C after Ir(hfac)(CO)2, by 0.84 eV an atom; and IrO2 after O3, by 1.14 eV an atom. The model keeps such atoms on top, for another dose to remove, so a real film may be less pure, or that solid. In the model all sites are alike, and each fragment and top has the best place that was found, so on this face every site can act as the step's edge, and the terraces have no paths of their own. As the precursor lands, a ligand already lets go of much of its hold on the metal, so its binding includes that, and its first barriers aren't those of the whole molecule. Whether a search finds such a form is partly chance, and can make similar precursors' binding differ by over 2 eV. The precursor's carbon has no sink in the model's main runs, so any that stays shuts the face, and limits the growth by assumption. A lack of deposition by the precursor alone, or a window's upper end, is therefore no sign that it's stable. In the other limit, if its carbon can also become graphite with no barrier, which may be too easy, the precursor alone still stops up to 650 °C in rev-vdW-DF2. Other residues, or fragments that don't reach bare C, can still shut the face, so that is no sign of stability either. IrO2 or IrO3 leaves as fast as its vapour pressure in the model allows at 325 and 400 to 650 °C in rev-vdW-DF2; 500 to 650 °C in r²SCAN+rVV10; 325 to 650 °C in optB88-vdW; 75 °C in RPBE. That rate is an upper bound, and the pressure can be several powers of ten off, so any etching, onset or end of growth there is unsure. At 200 °C in rev-vdW-DF2; 200 °C in optB88-vdW the cycles don't settle, but swing, and their mean is given. Such swings need the model's uniform layer, and may not be real. Up to 400 °C the film is etched as IrO3 in only some functionals (400 °C in rev-vdW-DF2; 50 to 400 °C in RPBE), so that may be their error. At 50 °C that gas's vapour pressure is about 1e-21 Pa in rev-vdW-DF2, 1e-30 Pa in r²SCAN+rVV10, 1e-22 Pa in optB88-vdW and 1e2 Pa in RPBE.", "rev-vdW-DF2": 275.0, "r²SCAN+rVV10": 300.0, "optB88-vdW": 300.0, "RPBE": 0.0}, {"member": "Si2H6", "note": "In the model all sites are alike, and each fragment and top has the best place that was found, so on this face every site can act as the step's edge, and the terraces have no paths of their own. As the precursor lands, a ligand already lets go of much of its hold on the metal, so its binding includes that, and its first barriers aren't those of the whole molecule. Whether a search finds such a form is partly chance, and can make similar precursors' binding differ by over 2 eV. The precursor's carbon has no sink in the model's main runs, so any that stays shuts the face, and limits the growth by assumption. A lack of deposition by the precursor alone, or a window's upper end, is therefore no sign that it's stable. In the other limit, if its carbon can also become graphite with no barrier, which may be too easy, the precursor alone still stops up to 650 °C in rev-vdW-DF2. Other residues, or fragments that don't reach bare C, can still shut the face, so that is no sign of stability either.", "rev-vdW-DF2": 0.0, "r²SCAN+rVV10": 0.0, "optB88-vdW": 0.0, "RPBE": 0.0}, {"member": "SiH4", "note": "In the model all sites are alike, and each fragment and top has the best place that was found, so on this face every site can act as the step's edge, and the terraces have no paths of their own. As the precursor lands, a ligand already lets go of much of its hold on the metal, so its binding includes that, and its first barriers aren't those of the whole molecule. Whether a search finds such a form is partly chance, and can make similar precursors' binding differ by over 2 eV. The precursor's carbon has no sink in the model's main runs, so any that stays shuts the face, and limits the growth by assumption. A lack of deposition by the precursor alone, or a window's upper end, is therefore no sign that it's stable. In the other limit, if its carbon can also become graphite with no barrier, which may be too easy, the precursor alone still stops up to 650 °C in rev-vdW-DF2. Other residues, or fragments that don't reach bare C, can still shut the face, so that is no sign of stability either.", "rev-vdW-DF2": 0.0, "r²SCAN+rVV10": 0.0, "optB88-vdW": 0.0, "RPBE": 0.0}], "agreement": {"margin": 25.0, "all methods but RPBE": {"on_each_member's_sign": {"agree": 6, "disagree": 0, "too_close_to_tell": 7}, "on_each_pair's_order": {"agree": 50, "disagree": 0, "too_close_to_tell": 28}}, "all methods": {"on_each_member's_sign": {"agree": 4, "disagree": 0, "too_close_to_tell": 9}, "on_each_pair's_order": {"agree": 27, "disagree": 14, "too_close_to_tell": 37}}, "r²SCAN+rVV10 against rev-vdW-DF2": {"on_each_member's_sign": {"agree": 6, "disagree": 0, "too_close_to_tell": 7}, "on_each_pair's_order": {"agree": 51, "disagree": 0, "too_close_to_tell": 27}, "mean_difference": -13.5, "mean_absolute_difference_as_percent_of_the_mean_size": 19.0, "mean_absolute_difference_in_changes_between_members_as_percent_of_their_mean_size": 21.6}, "optB88-vdW against rev-vdW-DF2": {"on_each_member's_sign": {"agree": 9, "disagree": 0, "too_close_to_tell": 4}, "on_each_pair's_order": {"agree": 63, "disagree": 0, "too_close_to_tell": 15}, "mean_difference": 9.62, "mean_absolute_difference_as_percent_of_the_mean_size": 12.1, "mean_absolute_difference_in_changes_between_members_as_percent_of_their_mean_size": 16.1}, "RPBE against rev-vdW-DF2": {"on_each_member's_sign": {"agree": 5, "disagree": 0, "too_close_to_tell": 8}, "on_each_pair's_order": {"agree": 34, "disagree": 10, "too_close_to_tell": 34}, "mean_difference": -44.2, "mean_absolute_difference_as_percent_of_the_mean_size": 60.3, "mean_absolute_difference_in_changes_between_members_as_percent_of_their_mean_size": 88.9}}}]}